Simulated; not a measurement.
{"series": "Light impurities in Nb₄N₃, at Nb vacancies", "what_changes": "the guest", "about": "These values are gathered from the members' own records, and the series may have further members that aren't given here. A pair of members is compared in the methods that have both. The methods disagree on it if two put it in opposite orders, each by more than any stated margin, and it's otherwise too close to tell if one is within that margin. Signs are counted likewise. A percentage is null where the mean size is within the margin. Agreement between methods doesn't show that they're right.", "quantities": [{"quantity": "the static solution energy from the guest's element, with the removed atom going to its own pure element, in eV", "methods_and_checks": ["Calculated in VASP, in an ideal crystal, at r²SCAN's structures, which began from learned potentials' searches. The other methods are single points. We found no sound measurement for this sort of guest and host, so these values are unchecked."], "members": [{"member": "H", "note": "The guest's element is taken as H₂ gas. Nb has 2 kinds of site, and its lowest vacancy found is on the Wyckoff site 4e with or without the guest.", "r²SCAN": 0.98, "r²SCAN+rVV10": 1.14, "PBEsol": 1.2, "RPBE": 0.84}, {"member": "B", "note": "The guest's element is taken as α-rhombohedral B. Nb has 2 kinds of site, and its lowest vacancy found is on the Wyckoff site 4e with or without the guest. The guest is hardly bound, or repelled, at the places tried near that vacancy, and one further off may bind it more.", "r²SCAN": 0.83, "r²SCAN+rVV10": 1.0, "PBEsol": 1.18, "RPBE": 0.55}, {"member": "C", "note": "The guest's element is taken as diamond, which is not its standard state. Nb has 2 kinds of site, and its lowest vacancy found is on the Wyckoff site 4e with or without the guest.", "r²SCAN": 0.6, "r²SCAN+rVV10": 0.78, "PBEsol": 0.96, "RPBE": 0.35}, {"member": "O", "note": "The guest's element is taken as O₂ gas. This crystal has empty places, and in the lowest interstitial at least one of its atoms has left its own site, which may take a high barrier. By the quicker settings, the guest in the undisturbed crystal lies about 0.1 eV higher, and would have a higher solution energy, a stronger binding to vacancies and perhaps a lower barrier, by up to that much. Nb has 2 kinds of site, and its lowest vacancy found is on the Wyckoff site 4e with or without the guest. That vacancy isn't a plain one: with the guest a host atom leaves its site. Its own record lists a doubt.", "r²SCAN": -2.43, "r²SCAN+rVV10": -2.37, "PBEsol": -2.02, "RPBE": -2.03}, {"member": "F", "note": "The guest's element is taken as F₂ gas. This crystal has empty places, and in the lowest interstitial at least one of its atoms has left its own site, which may take a high barrier. Nb has 2 kinds of site, and its lowest vacancy found is on the Wyckoff site 4e with or without the guest. Its own record lists a doubt.", "r²SCAN": -1.59, "r²SCAN+rVV10": -1.44, "PBEsol": -0.7, "RPBE": -1.16}, {"member": "Cl", "note": "The guest's element is taken as Cl₂ gas. Nb has 2 kinds of site, and its lowest vacancy found is on the Wyckoff site 4e with or without the guest.", "r²SCAN": 1.37, "r²SCAN+rVV10": 1.36, "PBEsol": 1.87, "RPBE": 1.81}], "agreement": {"margin": 0.03, "all methods": {"on_each_member's_sign": {"agree": 6, "disagree": 0}, "on_each_pair's_order": {"agree": 14, "disagree": 0, "too_close_to_tell": 1}}, "r²SCAN+rVV10 against r²SCAN": {"on_each_member's_sign": {"agree": 6, "disagree": 0}, "on_each_pair's_order": {"agree": 15, "disagree": 0}, "mean_difference": 0.118, "mean_absolute_difference_as_percent_of_the_mean_size": 9.4, "mean_absolute_difference_in_changes_between_members_as_percent_of_their_mean_size": 4.8}, "PBEsol against r²SCAN": {"on_each_member's_sign": {"agree": 6, "disagree": 0}, "on_each_pair's_order": {"agree": 14, "disagree": 0, "too_close_to_tell": 1}, "mean_difference": 0.455, "mean_absolute_difference_as_percent_of_the_mean_size": 35.0, "mean_absolute_difference_in_changes_between_members_as_percent_of_their_mean_size": 14.3}, "RPBE against r²SCAN": {"on_each_member's_sign": {"agree": 6, "disagree": 0}, "on_each_pair's_order": {"agree": 15, "disagree": 0}, "mean_difference": 0.1, "mean_absolute_difference_as_percent_of_the_mean_size": 24.9, "mean_absolute_difference_in_changes_between_members_as_percent_of_their_mean_size": 22.9}}}, {"quantity": "the static binding energy of an interstitial guest to the vacancy, positive where they attract, in eV", "methods_and_checks": ["Calculated in VASP, in an ideal crystal, at r²SCAN's structures, which began from learned potentials' searches. The other methods are single points. We found no sound measurement for this sort of guest and host, so these values are unchecked."], "members": [{"member": "H", "note": "Nb has 2 kinds of site, and its lowest vacancy found is on the Wyckoff site 4e with or without the guest.", "r²SCAN": 0.2, "r²SCAN+rVV10": 0.21, "PBEsol": -0.05, "RPBE": 0.06}, {"member": "B", "note": "Nb has 2 kinds of site, and its lowest vacancy found is on the Wyckoff site 4e with or without the guest. The guest is hardly bound, or repelled, at the places tried near that vacancy, and one further off may bind it more.", "r²SCAN": 0.09, "r²SCAN+rVV10": 0.12, "PBEsol": -0.11, "RPBE": -0.07}, {"member": "C", "note": "Nb has 2 kinds of site, and its lowest vacancy found is on the Wyckoff site 4e with or without the guest.", "r²SCAN": 0.36, "r²SCAN+rVV10": 0.39, "PBEsol": 0.21, "RPBE": 0.26}, {"member": "O", "note": "This crystal has empty places, and in the lowest interstitial at least one of its atoms has left its own site, which may take a high barrier. By the quicker settings, the guest in the undisturbed crystal lies about 0.1 eV higher, and would have a higher solution energy, a stronger binding to vacancies and perhaps a lower barrier, by up to that much. Nb has 2 kinds of site, and its lowest vacancy found is on the Wyckoff site 4e with or without the guest. That vacancy isn't a plain one: with the guest a host atom leaves its site. Its own record lists a doubt.", "r²SCAN": 1.43, "r²SCAN+rVV10": 1.47, "PBEsol": 1.38, "RPBE": 1.35}, {"member": "F", "note": "This crystal has empty places, and in the lowest interstitial at least one of its atoms has left its own site, which may take a high barrier. Nb has 2 kinds of site, and its lowest vacancy found is on the Wyckoff site 4e with or without the guest. Its own record lists a doubt.", "r²SCAN": 2.09, "r²SCAN+rVV10": 2.12, "PBEsol": 1.75, "RPBE": 1.81}, {"member": "Cl", "note": "Nb has 2 kinds of site, and its lowest vacancy found is on the Wyckoff site 4e with or without the guest.", "r²SCAN": 2.77, "r²SCAN+rVV10": 2.84, "PBEsol": 2.67, "RPBE": 2.58}], "agreement": {"margin": 0.03, "all methods": {"on_each_member's_sign": {"agree": 4, "disagree": 2}, "on_each_pair's_order": {"agree": 15, "disagree": 0}}, "r²SCAN+rVV10 against r²SCAN": {"on_each_member's_sign": {"agree": 6, "disagree": 0}, "on_each_pair's_order": {"agree": 15, "disagree": 0}, "mean_difference": 0.035, "mean_absolute_difference_as_percent_of_the_mean_size": 3.0, "mean_absolute_difference_in_changes_between_members_as_percent_of_their_mean_size": 1.6}, "PBEsol against r²SCAN": {"on_each_member's_sign": {"agree": 4, "disagree": 2}, "on_each_pair's_order": {"agree": 15, "disagree": 0}, "mean_difference": -0.182, "mean_absolute_difference_as_percent_of_the_mean_size": 15.7, "mean_absolute_difference_in_changes_between_members_as_percent_of_their_mean_size": 9.7}, "RPBE against r²SCAN": {"on_each_member's_sign": {"agree": 5, "disagree": 1}, "on_each_pair's_order": {"agree": 15, "disagree": 0}, "mean_difference": -0.158, "mean_absolute_difference_as_percent_of_the_mean_size": 13.7, "mean_absolute_difference_in_changes_between_members_as_percent_of_their_mean_size": 6.4}}}]}